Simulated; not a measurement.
{"material": "amorphous Si₈₇Sr₁₃ oxynitride with 22% N", "family": "silicate, aluminate and oxynitride glasses", "design": {"Al": 0, "Mg": 0, "Sr": 13, "La": 0, "Y": 0, "Sc": 0, "Ta": 0, "Ti": 0, "nitrogen": 22}, "nominal_atomic_percent": {"Si": 32.41, "Sr": 4.84, "O": 48.95, "N": 13.8}, "method": "One small cell of this glass, which a learned potential quenched from the melt. r²SCAN in the DFT code relaxed the atoms without spin, in a cell whose volume the potential had set, and HSE06 was run on the result. A gap lies between a cell's highest filled and lowest empty levels at Γ, so tail and defect states count. The formation energy is from the elements' crystals and O₂ and N₂ molecules, with no correction. The quench is many orders of magnitude faster than any real melt's, and the glass has no hydrogen or pores, so a deposited film may be denser or lighter. This composition may crystallise, unmix or lose nitrogen when it is really melted.", "check_against_measurements": "None of these values has been checked against measurements.", "atoms_in_the_cell": {"N": 12, "O": 40, "Si": 27, "Sr": 4}, "shows_crystalline_order": false, "formation_energy_ev_per_atom": -2.463, "r2scan_gap_ev": 3.465, "hse06_gap_ev": 4.401, "relaxation": {"converged": true, "steps": 8, "energy_change_ev": -0.172, "largest_force_left_ev_per_angstrom": 0.038}, "structure_from_the_learned_potential": {"cubic_cell_side_angstrom": 10.496, "positions_angstrom": {"N": [[2.37, 7.381, 1.777], [2.599, 5.529, 7.362], [4.15, 9.106, 3.314], [9.255, 1.738, 6.221], [6.585, 10.425, 2.335], [1.727, 5.061, 3.389], [8.297, 6.573, 0.027], [6.892, 10.461, 10.02], [7.638, 4.343, 5.307], [9.849, 3.97, 4.407], [6.725, 8.254, 8.826], [8.116, 5.669, 2.713]], "O": [[1.831, 10.233, 2.21], [2.064, 4.596, 0.8], [2.942, 2.131, 1.831], [7.654, 10.49, 7.336], [1.574, 8.482, 4.114], [2.739, 8.127, 7.557], [5.708, 5.455, 1.244], [9.62, 9.086, 6.248], [0.629, 6.957, 6.569], [9.077, 6.765, 5.01], [2.761, 0.855, 7.599], [8.149, 10.17, 4.656], [4.997, 8.868, 0.686], [5.631, 5.508, 3.924], [4.613, 9.832, 8.657], [1.919, 3.535, 5.483], [5.663, 0.37, 4.786], [3.097, 0.886, 4.221], [9.235, 4.107, 0.652], [0.988, 2.185, 3.439], [0.953, 6.896, 9.219], [8.831, 2.746, 8.841], [7.746, 2.0, 3.924], [3.573, 3.405, 7.641], [3.908, 9.749, 6.174], [4.941, 5.336, 9.104], [0.64, 3.437, 7.666], [0.009, 6.257, 1.605], [2.053, 2.202, 9.925], [4.323, 3.409, 0.167], [2.119, 9.919, 9.301], [5.276, 3.061, 5.31], [0.213, 1.002, 8.414], [9.114, 8.893, 9.045], [6.81, 3.703, 10.072], [6.357, 7.682, 2.617], [8.184, 1.785, 0.835], [5.18, 5.385, 6.467], [9.035, 9.81, 1.362], [8.662, 6.835, 7.615]], "Si": [[4.141, 10.215, 4.643], [4.199, 4.976, 7.714], [1.03, 3.733, 4.089], [3.207, 9.686, 7.79], [9.956, 2.293, 7.76], [8.28, 3.071, 10.353], [8.782, 0.021, 6.135], [7.726, 9.692, 8.762], [2.185, 1.214, 2.916], [2.78, 3.147, 0.576], [1.632, 5.833, 1.906], [6.434, 6.05, 2.579], [1.767, 0.967, 8.912], [5.923, 4.483, 5.236], [8.193, 7.374, 9.123], [5.468, 4.517, 10.435], [8.616, 2.901, 5.005], [9.6, 7.427, 6.45], [9.032, 5.655, 1.166], [2.466, 8.721, 2.783], [6.99, 0.564, 3.861], [5.509, 9.023, 2.238], [2.064, 3.901, 7.028], [1.685, 6.904, 7.859], [7.751, 0.215, 1.014], [8.72, 5.278, 4.309], [5.655, 9.225, 9.75]], "Sr": [[0.524, 8.628, 0.172], [5.179, 1.508, 7.079], [3.015, 6.607, 4.895], [9.708, 8.553, 3.343]]}}, "structure_relaxed_by_dft": {"cubic_cell_side_angstrom": 10.496, "positions_angstrom": {"N": [[2.305, 7.405, 1.813], [2.605, 5.571, 7.399], [4.163, 9.117, 3.334], [9.234, 1.751, 6.238], [6.616, 10.403, 2.334], [1.713, 5.049, 3.331], [8.28, 6.514, 10.474], [6.9, 10.419, 10.024], [7.645, 4.371, 5.307], [9.852, 3.969, 4.4], [6.667, 8.206, 8.812], [8.105, 5.634, 2.701]], "O": [[1.836, 10.238, 2.276], [2.062, 4.623, 0.748], [2.902, 2.168, 1.834], [7.662, 10.47, 7.349], [1.66, 8.507, 4.202], [2.693, 8.186, 7.534], [5.684, 5.411, 1.254], [9.622, 9.091, 6.253], [0.624, 6.956, 6.555], [9.118, 6.778, 4.967], [2.738, 0.872, 7.586], [8.164, 10.202, 4.655], [4.996, 8.853, 0.705], [5.617, 5.46, 3.918], [4.585, 9.843, 8.701], [1.937, 3.647, 5.477], [5.692, 0.382, 4.788], [3.166, 0.934, 4.216], [9.23, 4.077, 0.676], [1.0, 2.163, 3.507], [0.937, 6.903, 9.208], [8.836, 2.763, 8.843], [7.732, 2.033, 3.924], [3.579, 3.44, 7.619], [3.951, 9.802, 6.196], [4.996, 5.31, 9.093], [0.645, 3.444, 7.662], [10.482, 6.252, 1.573], [2.045, 2.219, 9.91], [4.308, 3.391, 0.141], [2.103, 9.938, 9.31], [5.333, 3.041, 5.365], [0.203, 1.014, 8.425], [9.078, 8.829, 9.032], [6.799, 3.64, 10.089], [6.316, 7.641, 2.611], [8.231, 1.748, 0.824], [5.167, 5.394, 6.453], [9.064, 9.788, 1.357], [8.63, 6.811, 7.572]], "Si": [[4.168, 10.238, 4.655], [4.207, 5.009, 7.717], [1.036, 3.739, 4.071], [3.2, 9.711, 7.797], [9.958, 2.309, 7.773], [8.287, 3.052, 10.369], [8.772, 0.018, 6.145], [7.701, 9.627, 8.749], [2.202, 1.229, 2.94], [2.762, 3.168, 0.568], [1.605, 5.84, 1.861], [6.422, 6.014, 2.579], [1.765, 0.975, 8.917], [5.929, 4.479, 5.248], [8.15, 7.315, 9.088], [5.471, 4.486, 10.438], [8.614, 2.921, 5.008], [9.59, 7.417, 6.433], [9.021, 5.636, 1.14], [2.476, 8.72, 2.825], [6.998, 0.587, 3.848], [5.513, 9.011, 2.251], [2.064, 3.949, 7.036], [1.666, 6.946, 7.846], [7.782, 0.186, 1.005], [8.728, 5.284, 4.297], [5.64, 9.202, 9.765]], "Sr": [[0.522, 8.619, 0.142], [5.169, 1.546, 7.116], [2.997, 6.521, 4.837], [9.816, 8.619, 3.361]]}}, "run_times": ["a learned potential's quench at 7 K/ps in LAMMPS, 4 melts to a run, 4 runs (395 to 405 atoms): 3,118 to 4,052 s each on 4 vCPUs (AMD EPYC, Intel Xeon).", "a learned potential's quench of 6 small cells in LAMMPS (83 atoms): 206 s on 4 vCPUs (AMD EPYC).", "r²SCAN relaxation, 6 runs (78 to 83 atoms): 24 to 62 s each on 16 vCPUs (AMD EPYC, Intel Xeon).", "r²SCAN single point, 6 runs (78 to 83 atoms): 6 to 9 s each on 16 vCPUs (AMD EPYC, Intel Xeon).", "HSE06 single point, 6 runs (78 to 83 atoms): 11 to 18 s each on 16 vCPUs (AMD EPYC)."]}